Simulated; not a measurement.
{"series": "Whole layers of Al", "what_changes": "the substrate", "about": "These values are gathered from the members' own records, and the series may have further members that aren't given here. A pair of members is compared in the methods that have both. The methods disagree on it if two put it in opposite orders, each by more than any stated margin, and it's otherwise too close to tell if one is within that margin. Signs are counted likewise. A percentage is null where the mean size is within the margin. Agreement between methods doesn't show that they're right.", "quantities": [{"quantity": "layer 1's energy per atom over the bulk metal, in eV"}, {"quantity": "layer 2's energy per atom over the bulk metal, in eV"}, {"quantity": "the first layer buried under the substrate's top one, over lying on it, in eV per atom", "methods_and_checks": ["Slab DFT in our DFT code, on pseudomorphic layers in the face's smallest cell, whose stacking r²SCAN+rVV10 chose and each method relaxed (VASP's values are single points). A negative first layer wets. This method missed our own mark against measurements. In r²SCAN+rVV10 the first layer's sign gave the observed growth in 29 of 35 pairs, and wrongly said 'wets' in 1 and 'does not wet' in 5, while guessing that metals alone are wetted gets 29. Most of the latter misses are cobalt's. Real growth needn't be in equilibrium, and no nitride or carbide was among those pairs. On twelve of their own faces, metals' layers, which should be zero, were within 0.04 eV of it (about 1% of their cohesive energies). The smallest cell can hold a layer that isn't stable. "], "members": [{"member": "Ag(100)", "PBEsol": -0.35, "rev-vdW-DF2": -0.27, "RPBE": -0.42}, {"member": "Ag(110)", "rev-vdW-DF2": -0.03, "RPBE": -0.17}, {"member": "Ag(111)", "PBEsol": -0.07, "rev-vdW-DF2": -0.04, "RPBE": -0.16}, {"member": "Au(100)", "PBEsol": -0.78, "rev-vdW-DF2": -0.7, "RPBE": -0.84}, {"member": "Au(110)", "note": "A stack of 1 under which the substrate had torn or sheared, by over 0.8 Å, was 0.36 eV lower in r²SCAN+rVV10, and was set aside. Its own record lists doubts.", "PBEsol": -0.15, "rev-vdW-DF2": -0.11}, {"member": "Au(111)", "PBEsol": -0.33, "rev-vdW-DF2": -0.31, "RPBE": -0.45}, {"member": "Fe(100)", "PBEsol": 0.65, "rev-vdW-DF2": 0.63, "RPBE": 0.54}, {"member": "Hf(0001)", "note": "Its own record lists doubts.", "PBEsol": 0.29, "rev-vdW-DF2": 0.31, "RPBE": 0.25}, {"member": "Ir(100)", "rev-vdW-DF2": -0.13, "RPBE": -0.27}, {"member": "Ir(110)", "PBEsol": 0.66, "rev-vdW-DF2": 0.58, "RPBE": 0.42}, {"member": "Ir(111)", "PBEsol": -0.64, "rev-vdW-DF2": -0.66, "RPBE": -0.78}, {"member": "Mg(0001)", "PBEsol": -0.25, "rev-vdW-DF2": -0.24, "RPBE": -0.22}, {"member": "Mo(100)", "note": "Its own record lists doubts.", "PBEsol": 1.97, "rev-vdW-DF2": 1.92, "RPBE": 1.76}, {"member": "Mo(110)", "note": "Its own record lists doubts.", "PBEsol": 0.8, "rev-vdW-DF2": 0.8, "RPBE": 0.7}, {"member": "Nb(100)", "PBEsol": 1.24, "rev-vdW-DF2": 1.21, "RPBE": 1.08}, {"member": "Nb(110)", "PBEsol": 0.55, "rev-vdW-DF2": 0.56, "RPBE": 0.47}, {"member": "Os(0001)", "PBEsol": 0.38, "rev-vdW-DF2": 0.34, "RPBE": 0.23}, {"member": "Pd(100)", "note": "Its own record lists doubts.", "PBEsol": -1.21, "rev-vdW-DF2": -1.18, "RPBE": -1.31}, {"member": "Pd(110)", "note": "Its own record lists doubts.", "PBEsol": -0.14, "rev-vdW-DF2": -0.13, "RPBE": -0.29}, {"member": "Pd(111)", "note": "Its own record lists doubts.", "PBEsol": -0.84, "rev-vdW-DF2": -0.82, "RPBE": -0.95}, {"member": "Pt(100)", "PBEsol": -1.36, "rev-vdW-DF2": -1.36, "RPBE": -1.49}, {"member": "Pt(110)", "note": "Its own record lists doubts.", "PBEsol": 0.12}, {"member": "Pt(111)", "note": "Its own record lists doubts.", "PBEsol": -1.07, "rev-vdW-DF2": -1.08, "RPBE": -1.2}, {"member": "Re(0001)", "PBEsol": 0.87, "rev-vdW-DF2": 0.85, "RPBE": 0.74}, {"member": "Rh(100)", "PBEsol": -0.39, "rev-vdW-DF2": -0.41, "RPBE": -0.57}, {"member": "Rh(110)", "note": "Its own record lists doubts.", "PBEsol": 0.23, "rev-vdW-DF2": 0.21}, {"member": "Rh(111)", "note": "Its own record lists doubts.", "PBEsol": -0.67, "rev-vdW-DF2": -0.68, "RPBE": -0.8}, {"member": "Ru(0001)", "PBEsol": 0.21, "rev-vdW-DF2": 0.19}, {"member": "Ta(100)", "PBEsol": 1.45, "rev-vdW-DF2": 1.41, "RPBE": 1.31}, {"member": "Ta(110)", "PBEsol": 0.71, "rev-vdW-DF2": 0.7, "RPBE": 0.62}, {"member": "Ti(0001)", "note": "Its own record lists doubts.", "PBEsol": 0.31, "rev-vdW-DF2": 0.32, "RPBE": 0.25}, {"member": "V(100)", "note": "Its own record lists doubts.", "PBEsol": 1.24, "rev-vdW-DF2": 1.2, "RPBE": 0.96}, {"member": "W(100)", "note": "Its own record lists doubts.", "PBEsol": 2.41, "rev-vdW-DF2": 2.32, "RPBE": 2.22}, {"member": "W(110)", "PBEsol": 1.06, "rev-vdW-DF2": 1.05, "RPBE": 0.97}, {"member": "Zn(0001)", "PBEsol": -0.07, "rev-vdW-DF2": -0.07, "RPBE": -0.1}, {"member": "Zr(0001)", "note": "Its own record lists doubts.", "PBEsol": 0.09, "rev-vdW-DF2": 0.12}]}]}